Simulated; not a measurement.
{"series": "Substitutional Hf at the 1/2⟨110⟩ edge dislocation in fcc elements", "what_changes": "the host", "about": "These values are gathered from the members' own records, and the series may have further members that aren't given here. A pair of members is compared in the methods that have both. The methods disagree on it if two put it in opposite orders, each by more than any stated margin, and it's otherwise too close to tell if one is within that margin. Signs are counted likewise. A percentage is null where the mean size is within the margin. Agreement between methods doesn't show that they're right.", "quantities": [{"quantity": "the binding energy at the best place found, in eV (positive for attraction)", "methods_and_checks": ["Plane-wave PAW DFT, on periodic arrays of dislocations 1 to 4 nm apart. PBEsol relaxed the structures, or RPBE those of Fe, Co and Ni, and the other methods are single points. This kind of calculation narrowly missed its check against measurements. r²SCAN gave 9 of 13 bindings within a factor of 1.5 (median error 18%), while H in Al, N in Fe, O in Ta and Ag in Al were 36 to 70% too weak. Differences between like cases had 13 of 16 signs right, but a median error of 53%, where 50% was allowed. That covers only the hosts Al, Fe, Ni, Cu, Ag, Ta and W."], "members": [{"member": "Al", "PBEsol": 0.15, "r²SCAN": 0.3, "RPBE": 0.15}, {"member": "Ni"}, {"member": "Cu"}, {"member": "Rh", "PBEsol": 0.7}, {"member": "Pd", "PBEsol": 0.2, "RPBE": 0.12}, {"member": "Ag", "PBEsol": 0.06, "r²SCAN": 0.05, "RPBE": 0.0}, {"member": "Ir"}, {"member": "Pt"}, {"member": "Au", "note": "Its record lists doubts.", "PBEsol": 0.04, "r²SCAN": 0.06, "RPBE": 0.06}]}]}